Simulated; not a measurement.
{"formula": "Fr4PtO4", "space_group": "I4/m", "property": "magnetic ground state among collinear orders", "method": {"name": "r²SCAN+rVV10", "program": "dft", "known_error": "On oxides and halides that come out as metals without a U in our tests, it told rightly whether a magnet has a net moment or is an antiferromagnet in 25 of 44, and gave moments to 32 of 38 that have no magnetic order."}, "notes": ["The moments are spins alone, and a site's is that within a sphere whose radius is about 0.4 of its atom's shortest bond.", "The values with spin–orbit coupling rest on a further run, with no atom moved and the spins started along c. All the others leave it out.", "Nearly all the compounds of Fr from which the hull is built are copies of like elements' compounds, so a missing competing phase is likelier than usual.", "Without a U, r²SCAN+rVV10 can turn an insulating oxide or halide with moments into a metal.", "The magnetic orders were compared without spin–orbit coupling, which is strong on Pt, and can change which is lowest.", "r²SCAN+rVV10 can give a metal moments that are too large, or that the real one lacks, and can choose the wrong order."], "caution": "Some of these results are doubtful; see the notes after them.", "values": {"magnetic_order": "ferromagnetic", "kind_of_order_is_decided_in_this_method": false, "net_moment_μB_per_formula_unit": 2.0, "magnetisation_T": 0.1, "site_moments_μB": {"Pt": 0.65, "O": 0.26}, "spin_polarisation_at_fermi_level_percent": -100, "whole_band_gap_of_the_insulating_spin_eV": 2.26, "with_spin_orbit": {"sizes_of_spin_moments_μB": {"Pt": 0.58, "O": 0.23}, "net_spin_moment_μB_per_formula_unit": 1.79}, "without_it_on_the_same_k_points": {"sizes_of_spin_moments_μB": {"Pt": 0.65, "O": 0.26}, "net_spin_moment_μB_per_formula_unit": 2.0}, "list_of_orders": [{"order": "parallel spins", "energy_meV_per_magnetic_atom": 0}, {"order": "spins opposed in none of the Pt–Pt pairs at 5.92 Å and half at 6.88 Å", "energy_meV_per_magnetic_atom": 1.8}, {"order": "spins opposed in none of the Pt–Pt pairs at 5.92 Å and all at 6.88 Å", "energy_meV_per_magnetic_atom": 3.4}, {"order": "spins opposed in half of the Pt–Pt pairs at 5.92 Å and 1/4 at 6.88 Å", "energy_meV_per_magnetic_atom": 25}, {"order": "spins opposed in all of the Pt–Pt pairs at 5.92 Å and half at 6.88 Å", "energy_meV_per_magnetic_atom": 75}]}, "structure": {"cell": {"a": 8.778, "c": 5.918}, "sites": [["Fr", "8h", 0.2031, 0.3963, 0], ["Pt", "2a", 0, 0, 0], ["O", "8h", 0.068, 0.789, 0]], "relaxed_in": "r²SCAN+rVV10", "starting_structure": "a guess, made by putting other elements into another crystal's structure, with its cell estimated from like compounds, by learned potentials and a fit to DFT's volumes"}, "ground_state": {"method": "r²SCAN+rVV10", "program": "dft", "energy_above_hull_meV_per_atom": 0}, "notes_on_the_results": {"notes": ["By their coarse meshes of k-points, the list's energies can be several meV off.", "The polarisation is averaged over about 0.1 eV, and is negative since it favours the minority spin.", "The magnetic order is undecided, since the lowest states are too close to rank with confidence. One of them has opposed spins and no net moment, and the values are for another.", "This is the lowest state found from eight collinear starts. The list's distances and energies, per Pt, are from rougher runs with fewer k-points, on the structure relaxed from parallel spins. With the full k-points, and relaxed only where that promised a gain, the best other state lies 2.3 meV per Pt higher. The list leaves out the state without moments, which lies at +318.", "The Pt ions lie on a symmetry axis and, by a rough count from the net moment, may have their d level partly filled. Uniform strains that split it led to no clearly lower state, but no run started from a Jahn–Teller distortion that alternates from ion to ion. So r²SCAN+rVV10 could have missed a gap that needs such a distortion, or an order of the orbitals or charges.", "It is a half-metal, with its gap in the majority spin.", "Spin–orbit coupling takes the ground state's density of states at the Fermi level from 0.36 to 0.44 per eV per atom."]}}